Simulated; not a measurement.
{"series": "Adsorption of the hydrogen halides on a free sheet of graphene", "what_changes": "the halogen", "about": "These values are gathered from the members' own records, and the series may have further members that aren't given here. A pair of members is compared in the methods that have both. The methods disagree on it if two put it in opposite orders, each by more than any stated margin, and it's otherwise too close to tell if one is within that margin. Signs are counted likewise. A percentage is null where the mean size is within the margin. Agreement between methods doesn't show that they're right.", "quantities": [{"quantity": "adsorption energy, in eV", "methods_and_checks": ["Plane-wave PAW DFT, with one adsorbate in a periodic slab's cell. A learned potential proposed the poses, r²SCAN+rVV10 relaxed the best, and the other functionals took its lowest structure, which they relaxed again on metals and left as it was elsewhere, so another form may be lower in them. Each value is for the lowest structure found in which the adsorbate stays whole, counted from the clean slab and the free adsorbate, and is negative for binding. A member that reacted in every start, or in effect in its lowest structure, is missing. Reactions weren't searched for and no barrier was calculated, so a member with no remark on a lower product may be only metastable too. Members can also differ in their cell, as each one's coverage shows, and unlike surfaces in their slab's thickness and in how fully they're ended."], "members": [{"member": "HF", "note": "0.8 per nm²; no bond to the surface; its class is unchecked against measurements", "r²SCAN+rVV10": -0.15, "rev-vdW-DF2": -0.13, "RPBE-D3": -0.16}, {"member": "HCl", "note": "0.8 per nm²; no bond to the surface; its class is unchecked against measurements", "r²SCAN+rVV10": -0.16, "rev-vdW-DF2": -0.15, "RPBE-D3": -0.18}, {"member": "HBr", "note": "0.8 per nm²; no bond to the surface; its class is unchecked against measurements", "r²SCAN+rVV10": -0.17, "rev-vdW-DF2": -0.17, "RPBE-D3": -0.19}], "agreement": {"margin": 0.05, "all methods": {"on_each_member's_sign": {"agree": 3, "disagree": 0}, "on_each_pair's_order": {"agree": 0, "disagree": 0, "too_close_to_tell": 3}}, "rev-vdW-DF2 against r²SCAN+rVV10": {"on_each_member's_sign": {"agree": 3, "disagree": 0}, "on_each_pair's_order": {"agree": 0, "disagree": 0, "too_close_to_tell": 3}, "mean_difference": 0.01, "mean_absolute_difference_as_percent_of_the_mean_size": 6.2, "mean_absolute_difference_in_changes_between_members_as_percent_of_their_mean_size": null}, "RPBE-D3 against r²SCAN+rVV10": {"on_each_member's_sign": {"agree": 3, "disagree": 0}, "on_each_pair's_order": {"agree": 0, "disagree": 0, "too_close_to_tell": 3}, "mean_difference": -0.0167, "mean_absolute_difference_as_percent_of_the_mean_size": 10.4, "mean_absolute_difference_in_changes_between_members_as_percent_of_their_mean_size": null}}}]}